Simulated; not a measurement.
{"series": "Thermal ALD on θ-CuAl₂(101) from Cu(dmap)2", "what_changes": "the co-reactant", "about": "These values are gathered from the members' own records, and the series may have further members that aren't given here. A pair of members is compared in the methods that have both. The methods disagree on it if two put it in opposite orders, each by more than any stated margin, and it's otherwise too close to tell if one is within that margin. Signs are counted likewise. A percentage is null where the mean size is within the margin. Agreement between methods doesn't show that they're right.", "quantities": [{"quantity": "the width of the film's window of self-limited growth up to 400 °C, in K (25 for each temperature in it)", "methods_and_checks": ["Our own mean-field simulations of thermal ALD on one face of the film, every 25 °C from 50 to 650 °C, with rate constants from plane-wave DFT: rev-vdW-DF2's structures and vibrations, and each functional's single points. Doses are 10 Pa of the precursor for 2 s and 100 Pa of each co-reactant for 10 s. optB88-vdW is close kin to rev-vdW-DF2, and RPBE has no dispersion, which can give a molecule a false barrier to landing. The model has only the film's own surface and buries free carbon only where a quantity says so, so it can miss the decomposition that ends a real window. It assumes that by-products never return, so that an uphill cycle can run, that a dose of Si or B limits itself, and that just one layer of a compound film can react in a cycle, and mixes freely. It also assumes that H and a co-reactant's own species don't crowd the precursor's, though in DFT's layers they do. Many windows rest on that, so a note gives rev-vdW-DF2's value with shared crowding where it differs. Each cycle has its own list of steps, whose choice can change a carbon-bearing precursor's growth hundreds of times, and decide whether there is any. A full layer can jam, since a step's products need their whole size in it, which can give a false lack of growth. Growth can be very sensitive to those sizes: making one residue 7% smaller cut one cycle's a hundredfold, and giving fragments that differ only in H their own sizes, in place of one, moved some onsets by over 200 K, in several functionals alike. Growth counts as the film's where it's near its composition, the precursor doesn't go on depositing with its residues, and no one foreign solid stays favoured, with over one atom a nm² of its foreign elements on the face, through all the doses (in unlimited growth, the precursor's) of the last cycle, or of most of the last ones where they swing. One usually is after some dose, so a real film may be impure. Growth doesn't count as self-limited where a longer dose of the precursor, or of a co-reactant with Al or Zn, was found to raise the deposit steeply, to several layers. All four functionals put every checked deposition from a halide, a carbonyl or RuO4 too far uphill, by about half of its enthalpy's mean size, so a lack of growth, or etching, may be false even where they agree. This model missed our pass mark against published processes (70% of each outcome right, and temperatures within 50 K, better than guessing their median and 75% in order). So did an earlier version, whose cases guided its changes. It ran at its own doses, on flat faces, and is fitted to no case, but wasn't built blind to any. Growth counted, self-limited or not, at any temperature that the paper tried, unless one foreign solid stayed favoured. The figures are rev-vdW-DF2's. Its new cases are too few for a pass. Of 6 processes that grew the metal, it grew it in 3, but all of those are just old cases with one more dose. In 6 that grew an oxide or a nitride, it grew no metal, but nothing else either. For 7 precursors, its temperatures of decomposition were a mean 219 K from the published ones (42% of the absolute temperature; +162 K with its sign), or 120 K (23%; +40 K) if their carbon can become graphite, against 85 K for guessing their median. Many of the published ones are only upper bounds, and one is disputed. On the old cases, which are no test of the changes, it grew the metal in 19 of the 24 that did (RPBE in 4, and rev-vdW-DF2 in 2 if every adsorbate crowds every other), and wrongly in 3 of the 11 that didn't. It was off by 78 K (16%; +58 K) in 18 lowest reported temperatures of growth, against 47 K for guessing, and by 267 K (50%; +255 K) in 8 of decomposition, or 126 K (24%; +37 K) with graphite, against 86 K. Temperatures outside 50 to 650 °C count as those ends, and without graphite 9 of the 15 precursors didn't decompose below 650 °C. Most of the processes that grew the metal burn the ligands of Ru, Rh or Ir, and none confirms the model's growth from a chloride, or of a silicide or an aluminide. The model also missed our pass mark on published processes for Co, Cu, Ni, Pt, W and four nitrides, with no silicide or aluminide among them. They were listed beforehand, but the model was then changed after runs on closely related cycles, and a few weren't calculated. In rev-vdW-DF2 it grew the metal in 13 of 15 that did (7 if every adsorbate crowds every other, and 4 in RPBE), though two of those were only a Cu precursor's own decomposition. The count stayed at 13 until more of nitrogen's steps were added, which made it 14, but that came after these results had been seen, so the gain is no test. It grew the metal in just 2 of 12 more that had been set aside as poorer tests. It grew a conducting nitride in 2 of 10 that did, and only from 450 °C. Of 28 that gave an oxide, another nitride or nothing, it wrongly grew the conductor in 11 (4 with that crowding), and nothing in 14. With O₂ or O₃ as the only co-reactant, all 12 processes of Co, Cu, Ni and W really gave oxides, but it gave the metal in 7. It was off by a mean 122 K (23% of the absolute temperature; +89 K with its sign) in 11 lowest reported temperatures of growth, most of all on the nitrides, against 79 K for guessing their median. In 11 temperatures of decomposition, many only bounds and none on Cu or Ni, it was off by 264 K (51%; +264 K), or 135 K (26%; +84 K) with graphite, against 66 K. Those figures count as 650 °C the 2 that didn't grow below that, and the 7 that didn't decompose (1 with graphite)."], "members": [{"member": "Al(C2H5)3", "note": "As the precursor lands, a ligand already lets go of much of its hold on the metal, so its binding includes that, and its first barriers aren't those of the whole molecule. Whether a search finds such a form is partly chance, and can make similar precursors' binding differ by over 2 eV. The precursor's carbon has no sink in the model's main runs, so any that stays shuts the face, and limits the growth by assumption. A lack of deposition by the precursor alone, or a window's upper end, is therefore no sign that it's stable. In the other limit, if its carbon can also become graphite with no barrier, which may be too easy, the precursor alone still stops up to 650 °C in rev-vdW-DF2. Other residues, or fragments that don't reach bare C, can still shut the face, so that is no sign of stability either. Near or below the simulated amounts of Cu*, dmap* and O*, DFT's layers rebuild the face or react, so their saturation is unsure, and a real face may go on reacting.", "rev-vdW-DF2": 0.0, "r²SCAN+rVV10": 0.0, "optB88-vdW": 0.0, "RPBE": 0.0}, {"member": "Al(CH3)2Cl and then H2", "note": "As the precursor lands, a ligand already lets go of much of its hold on the metal, so its binding includes that, and its first barriers aren't those of the whole molecule. Whether a search finds such a form is partly chance, and can make similar precursors' binding differ by over 2 eV. The precursor's carbon has no sink in the model's main runs, so any that stays shuts the face, and limits the growth by assumption. A lack of deposition by the precursor alone, or a window's upper end, is therefore no sign that it's stable. In the other limit, if its carbon can also become graphite with no barrier, which may be too easy, the precursor alone still stops up to 650 °C in rev-vdW-DF2. Other residues, or fragments that don't reach bare C, can still shut the face, so that is no sign of stability either. Growth counts as self-limited at 425 to 500 °C in rev-vdW-DF2, but may not be saturated, since at up to 100 K less the deposit rises steeply with a longer dose. In rev-vdW-DF2 at 325 °C a dose converts or removes nearly all of the main solid in the one layer within reach, so with a deeper reach it might go on. Near or below the simulated amounts of Cu*, dmap*, Cl* and O*, DFT's layers rebuild the face or react, so their saturation is unsure, and a real face may go on reacting.", "rev-vdW-DF2": 0.0, "r²SCAN+rVV10": 0.0, "optB88-vdW": 0.0, "RPBE": 0.0}, {"member": "Al(CH3)3", "note": "As the precursor lands, a ligand already lets go of much of its hold on the metal, so its binding includes that, and its first barriers aren't those of the whole molecule. Whether a search finds such a form is partly chance, and can make similar precursors' binding differ by over 2 eV. The precursor's carbon has no sink in the model's main runs, so any that stays shuts the face, and limits the growth by assumption. A lack of deposition by the precursor alone, or a window's upper end, is therefore no sign that it's stable. In the other limit, if its carbon can also become graphite with no barrier, which may be too easy, the precursor alone still stops up to 650 °C in rev-vdW-DF2. Other residues, or fragments that don't reach bare C, can still shut the face, so that is no sign of stability either. Near or below the simulated amounts of Cu*, dmap* and O*, DFT's layers rebuild the face or react, so their saturation is unsure, and a real face may go on reacting.", "rev-vdW-DF2": 0.0, "r²SCAN+rVV10": 0.0, "optB88-vdW": 0.0, "RPBE": 0.0}, {"member": "Al(CH3)3 and then H2", "note": "As the precursor lands, a ligand already lets go of much of its hold on the metal, so its binding includes that, and its first barriers aren't those of the whole molecule. Whether a search finds such a form is partly chance, and can make similar precursors' binding differ by over 2 eV. The precursor's carbon has no sink in the model's main runs, so any that stays shuts the face, and limits the growth by assumption. A lack of deposition by the precursor alone, or a window's upper end, is therefore no sign that it's stable. In the other limit, if its carbon can also become graphite with no barrier, which may be too easy, the precursor alone still stops up to 650 °C in rev-vdW-DF2. Other residues, or fragments that don't reach bare C, can still shut the face, so that is no sign of stability either. In rev-vdW-DF2 at 300 to 325 °C a dose converts or removes nearly all of the main solid in the one layer within reach, so with a deeper reach it might go on. Near or below the simulated amounts of Cu*, dmap* and O*, DFT's layers rebuild the face or react, so their saturation is unsure, and a real face may go on reacting.", "rev-vdW-DF2": 0.0, "r²SCAN+rVV10": 0.0, "optB88-vdW": 0.0, "RPBE": 0.0}, {"member": "Al(CH3CH(CH2)CH3)3", "note": "As the precursor lands, a ligand already lets go of much of its hold on the metal, so its binding includes that, and its first barriers aren't those of the whole molecule. Whether a search finds such a form is partly chance, and can make similar precursors' binding differ by over 2 eV. The precursor's carbon has no sink in the model's main runs, so any that stays shuts the face, and limits the growth by assumption. A lack of deposition by the precursor alone, or a window's upper end, is therefore no sign that it's stable. In the other limit, if its carbon can also become graphite with no barrier, which may be too easy, the precursor alone still stops up to 650 °C in rev-vdW-DF2. Other residues, or fragments that don't reach bare C, can still shut the face, so that is no sign of stability either. Near or below the simulated amounts of Cu*, dmap* and O*, DFT's layers rebuild the face or react, so their saturation is unsure, and a real face may go on reacting.", "rev-vdW-DF2": 0.0, "r²SCAN+rVV10": 0.0, "optB88-vdW": 0.0, "RPBE": 0.0}, {"member": "Al(N(CH3)2)3 and then H2", "note": "As the precursor lands, a ligand already lets go of much of its hold on the metal, so its binding includes that, and its first barriers aren't those of the whole molecule. Whether a search finds such a form is partly chance, and can make similar precursors' binding differ by over 2 eV. The precursor's carbon has no sink in the model's main runs, so any that stays shuts the face, and limits the growth by assumption. A lack of deposition by the precursor alone, or a window's upper end, is therefore no sign that it's stable. In the other limit, if its carbon can also become graphite with no barrier, which may be too easy, the precursor alone still stops up to 650 °C in rev-vdW-DF2. Other residues, or fragments that don't reach bare C, can still shut the face, so that is no sign of stability either. Near or below the simulated amounts of Cu*, dmap* and O*, DFT's layers rebuild the face or react, so their saturation is unsure, and a real face may go on reacting.", "rev-vdW-DF2": 0.0, "r²SCAN+rVV10": 0.0, "optB88-vdW": 0.0, "RPBE": 0.0}, {"member": "AlCl3 and then H2", "note": "As the precursor lands, a ligand already lets go of much of its hold on the metal, so its binding includes that, and its first barriers aren't those of the whole molecule. Whether a search finds such a form is partly chance, and can make similar precursors' binding differ by over 2 eV. The precursor's carbon has no sink in the model's main runs, so any that stays shuts the face, and limits the growth by assumption. A lack of deposition by the precursor alone, or a window's upper end, is therefore no sign that it's stable. In the other limit, if its carbon can also become graphite with no barrier, which may be too easy, the precursor alone still stops up to 650 °C in rev-vdW-DF2. Other residues, or fragments that don't reach bare C, can still shut the face, so that is no sign of stability either. At 125 and 175 °C in RPBE the cycles don't settle, but swing, and their mean is given. Such swings need the model's uniform layer, and may not be real. Near or below the simulated amounts of Cu*, dmap*, Cl* and O*, DFT's layers rebuild the face or react, so their saturation is unsure, and a real face may go on reacting.", "rev-vdW-DF2": 0.0, "r²SCAN+rVV10": 0.0, "optB88-vdW": 0.0, "RPBE": 0.0}, {"member": "AlH(CH3)2", "note": "As the precursor lands, a ligand already lets go of much of its hold on the metal, so its binding includes that, and its first barriers aren't those of the whole molecule. Whether a search finds such a form is partly chance, and can make similar precursors' binding differ by over 2 eV. The precursor's carbon has no sink in the model's main runs, so any that stays shuts the face, and limits the growth by assumption. A lack of deposition by the precursor alone, or a window's upper end, is therefore no sign that it's stable. In the other limit, if its carbon can also become graphite with no barrier, which may be too easy, the precursor alone still stops up to 650 °C in rev-vdW-DF2. Other residues, or fragments that don't reach bare C, can still shut the face, so that is no sign of stability either. At 50 and 125 °C in rev-vdW-DF2; 150 °C in optB88-vdW; 50 °C in RPBE the cycles don't settle, but swing, and their mean is given. Such swings need the model's uniform layer, and may not be real. Near or below the simulated amounts of Cu* and O*, DFT's layers rebuild the face or react, so their saturation is unsure, and a real face may go on reacting.", "rev-vdW-DF2": 0.0, "r²SCAN+rVV10": 0.0, "optB88-vdW": 0.0, "RPBE": 0.0}, {"member": "AlH3(N(CH3)3)", "note": "As the precursor lands, a ligand already lets go of much of its hold on the metal, so its binding includes that, and its first barriers aren't those of the whole molecule. Whether a search finds such a form is partly chance, and can make similar precursors' binding differ by over 2 eV. The precursor's carbon has no sink in the model's main runs, so any that stays shuts the face, and limits the growth by assumption. A lack of deposition by the precursor alone, or a window's upper end, is therefore no sign that it's stable. In the other limit, if its carbon can also become graphite with no barrier, which may be too easy, the precursor alone still stops up to 650 °C in rev-vdW-DF2. Other residues, or fragments that don't reach bare C, can still shut the face, so that is no sign of stability either. No calculated solid limits how fast AlH3 can leave, so that volatility is assumed. At 125 to 150 °C in rev-vdW-DF2; 175 °C in optB88-vdW; 50 °C in RPBE the cycles don't settle, but swing, and their mean is given. Such swings need the model's uniform layer, and may not be real. Near or below the simulated amounts of Cu*, dmap* and O*, DFT's layers rebuild the face or react, so their saturation is unsure, and a real face may go on reacting.", "rev-vdW-DF2": 0.0, "r²SCAN+rVV10": 0.0, "optB88-vdW": 0.0, "RPBE": 0.0}, {"member": "AlI3 and then H2", "note": "As the precursor lands, a ligand already lets go of much of its hold on the metal, so its binding includes that, and its first barriers aren't those of the whole molecule. Whether a search finds such a form is partly chance, and can make similar precursors' binding differ by over 2 eV. The precursor's carbon has no sink in the model's main runs, so any that stays shuts the face, and limits the growth by assumption. A lack of deposition by the precursor alone, or a window's upper end, is therefore no sign that it's stable. In the other limit, if its carbon can also become graphite with no barrier, which may be too easy, the precursor alone still stops up to 650 °C in rev-vdW-DF2. Other residues, or fragments that don't reach bare C, can still shut the face, so that is no sign of stability either. Up to 400 °C the film is etched as CuI in only some functionals (350 to 400 °C in RPBE), so that may be their error. At 350 °C that gas's vapour pressure is about 1e-5 Pa in rev-vdW-DF2, 1e-9 Pa in r²SCAN+rVV10, 1e-6 Pa in optB88-vdW and 1e2 Pa in RPBE. Near or below the simulated amounts of Cu*, dmap*, I* and O*, DFT's layers rebuild the face or react, so their saturation is unsure, and a real face may go on reacting.", "rev-vdW-DF2": 0.0, "r²SCAN+rVV10": 0.0, "optB88-vdW": 0.0, "RPBE": 0.0}], "agreement": {"margin": 25.0, "all methods but RPBE": {"on_each_member's_sign": {"agree": 0, "disagree": 0, "too_close_to_tell": 10}, "on_each_pair's_order": {"agree": 0, "disagree": 0, "too_close_to_tell": 45}}, "all methods": {"on_each_member's_sign": {"agree": 0, "disagree": 0, "too_close_to_tell": 10}, "on_each_pair's_order": {"agree": 0, "disagree": 0, "too_close_to_tell": 45}}, "r²SCAN+rVV10 against rev-vdW-DF2": {"on_each_member's_sign": {"agree": 0, "disagree": 0, "too_close_to_tell": 10}, "on_each_pair's_order": {"agree": 0, "disagree": 0, "too_close_to_tell": 45}, "mean_difference": 0.0, "mean_absolute_difference_as_percent_of_the_mean_size": null, "mean_absolute_difference_in_changes_between_members_as_percent_of_their_mean_size": null}, "optB88-vdW against rev-vdW-DF2": {"on_each_member's_sign": {"agree": 0, "disagree": 0, "too_close_to_tell": 10}, "on_each_pair's_order": {"agree": 0, "disagree": 0, "too_close_to_tell": 45}, "mean_difference": 0.0, "mean_absolute_difference_as_percent_of_the_mean_size": null, "mean_absolute_difference_in_changes_between_members_as_percent_of_their_mean_size": null}, "RPBE against rev-vdW-DF2": {"on_each_member's_sign": {"agree": 0, "disagree": 0, "too_close_to_tell": 10}, "on_each_pair's_order": {"agree": 0, "disagree": 0, "too_close_to_tell": 45}, "mean_difference": 0.0, "mean_absolute_difference_as_percent_of_the_mean_size": null, "mean_absolute_difference_in_changes_between_members_as_percent_of_their_mean_size": null}}}]}